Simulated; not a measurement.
{"formula": "Sc3IrGa5", "space_group": "P-62m", "property": "orbital make-up of the electronic states", "method": {"name": "r²SCAN, with Löwdin's projections of the states", "program": "our DFT code", "known_error": "In our tests on 61 crystals, our DFT code and VASP agreed within 0.05 eV on a centre and 1 point on a share nine times in ten, but another choice of orbitals often changes a share by 10 to 60% of itself, and typically moves a centre by 0.1 eV, or by 0.3 for an early metal's d and 0.7 for a metal's p."}, "notes": ["Our DFT code projects the states on free atoms' orbitals, made orthogonal by Löwdin's method, and our own script averages over energy, so counts and shares are approximate.", "A shell's centre is the mean energy of the middle 80% of its filled states, over all its element's atoms, and its marks are the means around their 10% and 90% points. Its count includes its share of the bonds, so a formally empty shell has one too.", "Energies are from the Fermi level, and states are counted down to −12 eV, or −17 for Sc 3d, Ga 4s and Ga 4p. A shell may have gaps between its marks, so its centre is a mean and needn't be a level. Weight in a distant band can pull a mark far out, and the centre too.", "Densities of states are of both spins, and are converged to about 5%, except beside narrow peaks and in dips. Those at the Fermi level are averaged over about 0.1 eV, so beside a steep edge they take in its tail.", "The rest of the states lies in shells that aren't named, such as most elements' outer s, or in no orbital, as between the atoms. Most metals' empty p shells aren't projected on, so their neighbours' counts and shares take in part of that weight.", "The d shell of Sc is wide enough to take in part of the neighbours' states, so its weight in the filled states and at the Fermi level can be too high.", "These states are calculated without spin–orbit coupling, which would split Ir 5d."], "structure": {"cell": {"a": 6.633, "c": 4.1}, "sites": [["Sc", "3f", 0.416, 0, 0], ["Ir", "1a", 0, 0, 0], ["Ga", "2d", "1/3", "2/3", 0.5], ["Ga", "3g", 0.7574, 0, 0.5]], "relaxed_in": "r²SCAN", "starting_structure": "a guess, made by putting other elements into another crystal's structure, and relaxing or resizing it with learned potentials"}, "values": {"filled_shells": {"Sc 3d": {"electrons_per_atom": 1.8, "centre_eV": -1.85, "lower_mark_eV": -5.7, "upper_mark_eV": -0.4}, "Ir 5d": {"electrons_per_atom": 8.1, "centre_eV": -2.72, "lower_mark_eV": -4.5, "upper_mark_eV": -1.2}, "Ga 4s": {"electrons_per_atom": 1.0, "centre_eV": -6.9, "lower_mark_eV": -9.6, "upper_mark_eV": -2.8}, "Ga 4p": {"electrons_per_atom": 2.4, "centre_eV": -3.08, "lower_mark_eV": -7.6, "upper_mark_eV": -0.7}}, "states_at_the_fermi_level_per_eV_per_atom": 0.29, "mean_states_per_eV_per_atom_in_ranges_from_the_fermi_level": {"−1.5 to 0 eV": 0.6, "−0.3 to 0 eV": 0.36, "0 to 0.3 eV": 0.25, "0 to 1.5 eV": 0.33}, "shares_at_the_fermi_level_percent": {"Sc 3d": 47, "Ga 4p": 36, "Ir 5d": 9, "Ga 4s": 3, "the rest": 6}, "states_at_the_fermi_level_per_eV_per_atom_of_its_element": {"Sc 3d": 0.4, "Ir 5d": 0.22, "Ga 4s": 0.017, "Ga 4p": 0.19}}, "ground_state": {"method": "r²SCAN", "program": "our DFT code", "energy_above_hull_meV_per_atom": 0, "magnetic_order": "none"}, "notes_on_the_results": {"notes": ["Within 1.5 eV of the Fermi level the density of states, per eV and atom and averaged over about 0.1 eV, is highest (0.98) at −0.75 eV. It stays above half of that from −1.38 to −0.48 eV. Within 1.5 eV of the Fermi level it is lowest (0.23) at +0.20 eV."]}, "run_times": {"this_property": ["Our DFT code, r²SCAN single point with density of states (9 atoms, 324 k-points, 2,304-point k-mesh for the density of states): 24 s on 16 vCPUs (AMD EPYC)."]}}